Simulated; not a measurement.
{"formula": "EuY3S6", "space_group": "P2_1/m", "property": "Bader charges", "method": {"name": "r²SCAN, with Bader's analysis of the density", "program": "our DFT code", "known_error": "In our tests on over 100 crystals, our DFT code's and VASP's mean charges of an element differed by 0.01 e in the median, and by about 0.3 e at most, in perchlorates, where our DFT code's match a calculation with all the electrons."}, "notes": ["Sites are numbered by element in the order of the structure's list, and are given only where an element's atoms differ by 0.05 e or more.", "A Bader charge is not an oxidation state: in a salt it's usually smaller, and in an alloy it also counts how the atoms share the space.", "Our own script averages the atoms' charges, and gives any maximum of the density on a bond between two like atoms of a non-metal or metalloid to those atoms.", "Electrons between the atoms, as in an electride, count as an atom's unless the density has a maximum there.", "The remaining notes are on the crystal's structure and ground state.", "r²SCAN puts Eu's filled 4f levels too high, which narrows the gap of a compound of divalent Eu or closes it, and its volume can be 5% too small.", "r²SCAN can choose the wrong magnetic order in a metal."], "caution": "The crystal's structure or ground state is in some doubt; see the notes after the results.", "values": {"mean_charges_e": {"Eu": 1.76, "Y": 2.04, "S": -1.31}, "charges_of_unlike_sites_e": {"S1": -1.25, "S2": -1.37, "S3": -1.31, "S4": -1.32, "S5": -1.29, "S6": -1.34}, "mean_basin_volumes_Å3": {"Eu": 18.3, "Y": 14.5, "S": 29.3}}, "structure": {"cell": {"a": 11.052, "b": 3.99, "c": 11.365, "beta": 108.47}, "sites": [["Eu", "2e", 0.047, 0.25, 0.1909], ["Y", "2e", 0.1601, 0.25, 0.5844], ["Y", "2e", 0.4373, 0.25, 0.333], ["Y", "2e", 0.6815, 0.25, 0.0024], ["S", "2e", 0.1197, 0.25, 0.9607], ["S", "2e", 0.3967, 0.25, 0.5609], ["S", "2e", 0.4769, 0.25, 0.1124], ["S", "2e", 0.738, 0.25, 0.7727], ["S", "2e", 0.802, 0.25, 0.2507], ["S", "2e", 0.917, 0.25, 0.5931]], "relaxed_in": "r²SCAN", "starting_structure": "a guess, made by putting other elements into another crystal's structure, and relaxing or resizing it with learned potentials"}, "ground_state": {"method": "r²SCAN", "program": "our DFT code", "energy_above_hull_meV_per_atom": 34, "magnetic_order": "ferromagnetic", "kind_of_order_is_decided_in_this_method": false}, "notes_on_the_results": {"notes": ["The remaining notes are on the crystal's structure and ground state.", "The magnetic order is undecided, since the lowest states are too close to rank with confidence."]}, "run_times": {"this_property": ["Our DFT code, r²SCAN single point with Bader charges (20 atoms, 192 k-points, spin-polarised): 2.6 min on 16 vCPUs (Intel Xeon)."]}}